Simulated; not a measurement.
{"property": "ideal tensile strength", "host": "RhAl", "host_structure": "B2", "load": "tension along [1 0 0]", "series": ["Ideal strengths of B2 RhAl", "The ideal strength of B2 crystals in tension along [1 0 0]"], "definition": "The crystal is stretched along [1 0 0], which is z, with its atoms and the other five stresses relaxed. The x axis is along [0 1 0]. The ideal strength is the first peak of the true stress against the engineering strain, along a path that keeps the cell's periodicity and the symmetry that the load leaves. It is an upper bound for a crystal with no defects, and real ones usually fail far below it.", "method": "r²SCAN, PBEsol and RPBE each relaxed the crystal and followed its own path, in VASP 6.6.1 (a patched build), in a cell of 2 atoms with 5,488 k-points and Methfessel–Paxton smearing of 0.2 eV. All values are from plane waves to 600 eV and the PAW datasets Rh_sv_GW and Al. Stresses were corrected for the basis's Pulay stress. An optimiser of ours relaxed whatever the load's symmetry leaves free, until what was left should change the stress by about 1% or 0.02 GPa, though a point, even the peak, can be some 6% high where the crystal is about to give way. The highest point was then nudged, within that symmetry, and relaxed again more tightly. A fall of under 2% or 0.12 GPa isn't counted as a peak. The peak is the highest calculated point, so its strain can be off by half a step, and its stress can be about 2% low. The runs had no spin, and at the highest stress a start from parallel moments found no lower state. r²SCAN's path was tested near its highest stress, and further back if it was unstable there. The test took the phonons by finite displacements (Phonopy), at the 16 wavevectors of a supercell of 32 atoms with 128 k-points, and long waves in every direction from the elastic constants under that stress. It misses instabilities at other wavevectors, and any that has healed by that strain. Wavevectors are in the conventional cell's reciprocal vectors. There is no spin–orbit coupling, zero-point motion or temperature.", "known_errors": "On the cases calculated so far, the main method missed its check against published measurements, most of them taken from abstracts or at second hand: the limit in tension should be at least the strength of the best whiskers, nanowires and sheets, and was 2.4 times that at the median of 31 axes. But it was over 10% below in 5, mostly fcc metals along [1 1 0], whose measurements are themselves doubtful. Over all, the order was right in 84% of the pairs whose measurements differ by over 30%. In a sample of cases, a finer k-mesh with less smearing moved most peaks by under 1%, but several metals' by up to 7%. Where a curve pauses, the mesh can also decide whether that pause counts as the first peak, and so change the value severalfold. Single points in a second code, our DFT code, on the same structures gave most peak stresses within 2%, and all over 1 GPa within 6%. A metal's first slope is less certain than its peak. ", "peak_stress_GPa": {"r2SCAN": 44.8, "PBEsol": 43.9, "RPBE": 38.3}, "agreement": "The methods span 6.5 GPa, or 15% of their mean size.", "strain_at_the_peak_percent": {"r2SCAN": 55.0, "PBEsol": 55.0, "RPBE": 55.0}, "how_the_path_ends": {"r2SCAN, PBEsol and RPBE": "The stress passes through a smooth peak."}, "earlier_instability": "In r²SCAN the path becomes unstable at about 26.5% strain and 27.8 GPa, which is 62% of its highest stress, by a soft phonon at q = (0, 0.5, 0.5). Beyond that the crystal would leave this path. It may fail there, or turn into a less symmetric form that carries more, which wasn't followed.", "peak_stress_over_modulus_under_this_load_r2SCAN": 0.154, "unstrained_crystal": {"space_group": "Pm-3m (221)", "conventional_cell_to_which_the_indices_refer": {"r2SCAN": {"a_ang": 2.976}, "PBEsol": {"a_ang": 2.973}, "RPBE": {"a_ang": 3.019}}, "modulus_under_this_load_from_the_elastic_constants_r2SCAN_GPa": 291, "the_same_from_a_parabola_through_the_path's_first_three_points_r2SCAN_GPa": 308, "structure_r2SCAN": {"cell_ang": [[0.0, 0.0, 2.976], [2.976, 0.0, 0.0], [0.0, 2.976, 0.0]], "atoms_ang": ["Rh 0.000 0.000 0.000", "Al 1.488 1.488 1.488"]}}, "path_r2SCAN": {"columns": ["strain_percent", "stress_GPa", "energy_meV_per_atom", "volume_change_percent", "strain_along_x_percent", "strain_along_y_percent", "the_Rh–Rh_bond_that_stretches_most_ang"], "rows": ["0.0 | 0.0 | 0.0 | 0.0 | 0.0 | 0.0 | 2.976", "1.0 | 2.67 | 1.2 | 0.4 | -0.3 | -0.3 | 3.006", "2.5 | 5.12 | 6.1 | 0.9 | -0.8 | -0.8 | 3.051", "5.0 | 7.15 | 18.5 | 1.5 | -1.7 | -1.7 | 3.125", "7.5 | 10.0 | 35.1 | 2.2 | -2.5 | -2.5 | 3.2", "10.0 | 12.8 | 57.3 | 3.0 | -3.2 | -3.2 | 3.274", "12.5 | 15.2 | 84.1 | 3.8 | -3.9 | -3.9 | 3.349", "15.0 | 17.7 | 115.1 | 4.6 | -4.6 | -4.6 | 3.423", "17.5 | 20.3 | 150.5 | 5.5 | -5.2 | -5.2 | 3.497", "20.0 | 22.7 | 190.2 | 6.4 | -5.8 | -5.8 | 3.572", "22.5 | 24.9 | 233.4 | 7.4 | -6.4 | -6.4 | 3.646", "25.0 | 26.6 | 279.5 | 8.2 | -7.0 | -7.0 | 3.721", "27.5 | 28.7 | 328.5 | 9.1 | -7.5 | -7.5 | 3.795", "30.0 | 30.6 | 380.5 | 10.1 | -8.0 | -8.0 | 3.869", "32.5 | 32.6 | 435.3 | 11.0 | -8.5 | -8.5 | 3.944", "35.0 | 34.7 | 493.1 | 12.2 | -8.8 | -8.8 | 4.018", "37.5 | 36.8 | 554.1 | 13.4 | -9.2 | -9.2 | 4.093", "40.0 | 38.7 | 617.9 | 14.6 | -9.5 | -9.5 | 4.167", "42.5 | 40.5 | 684.5 | 15.9 | -9.8 | -9.8 | 4.241", "45.0 | 41.9 | 753.3 | 17.3 | -10.1 | -10.1 | 4.316", "47.5 | 43.1 | 823.9 | 18.6 | -10.3 | -10.3 | 4.39", "50.0 | 44.0 | 895.8 | 19.9 | -10.6 | -10.6 | 4.465", "52.5 | 44.5 | 968.5 | 21.3 | -10.8 | -10.8 | 4.539", "55.0 | 44.8 | 1041.4 | 22.6 | -11.0 | -11.0 | 4.614", "57.5 | 44.7 | 1114.2 | 24.0 | -11.3 | -11.3 | 4.688", "60.0 | 44.4 | 1186.3 | 25.3 | -11.5 | -11.5 | 4.762", "62.5 | 43.8 | 1257.2 | 26.6 | -11.7 | -11.7 | 4.837"]}, "tests_of_stability_r2SCAN": {"columns": ["strain_percent", "lowest_phonon", "stiffness_of_the_softest_long_wave_GPa"], "rows": ["20.0 | 1.62 THz at q = (0.5, 0.5, 0.5) | 47.7", "25.0 | 1.06 THz at q = (0.5, 0.5, 0.5) | 40.1", "27.5 | 0.99i THz at q = (0, 0.5, 0.5) | 34.0", "30.0 | 1.91i THz at q = (0, 0.5, 0.5) | 26.4", "47.5 | 4.30i THz at q = (0, 0.5, 0.5) | -21.7"]}, "path_PBEsol_strain_percent_and_stress_GPa": "0.0 0.0; 1.0 2.3; 2.5 4.31; 5.0 6.22; 7.5 9.0; 10.0 11.6; 12.5 14.2; 15.0 16.6; 17.5 19.2; 20.0 21.4; 22.5 23.2; 25.0 25.2; 27.5 27.4; 30.0 29.5; 32.5 31.7; 35.0 33.9; 37.5 36.0; 40.0 38.0; 42.5 39.8; 45.0 41.3; 47.5 42.5; 50.0 43.3; 52.5 43.7; 55.0 43.9; 57.5 43.8; 60.0 43.3; 62.5 42.6", "path_RPBE_strain_percent_and_stress_GPa": "0.0 0.01; 1.0 1.86; 2.5 3.56; 5.0 5.45; 7.5 8.03; 10.0 10.4; 12.5 12.6; 15.0 14.9; 17.5 17.3; 20.0 19.3; 22.5 21.2; 25.0 22.9; 27.5 24.8; 30.0 26.7; 32.5 28.4; 35.0 30.3; 37.5 32.1; 40.0 33.8; 42.5 35.2; 45.0 36.5; 47.5 37.3; 50.0 37.9; 52.5 38.2; 55.0 38.3; 57.5 38.0; 60.0 37.5; 62.5 36.8", "at_the_highest_stress_r2SCAN": {"space_group": "P4/mmm (123)", "stresses_xx_yy_zz_yz_xz_xy_GPa_tension_positive": [0.0, 0.0, 44.8, 0.0, 0.0, 0.0], "bonds_in_the_cell_with_their_lengths_unstrained_and_here_ang": ["1 Rh–Rh: 2.98 to 4.61", "1 Al–Al: 2.98 to 4.61", "8 Rh–Al: 2.58 to 2.97", "2 Rh–Rh: 2.98 to 2.65", "2 Al–Al: 2.98 to 2.65"], "structure": {"cell_ang": [[0.0, 0.0, 4.614], [2.648, 0.0, 0.0], [0.0, 2.648, 0.0]], "atoms_ang": ["Rh 0.000 0.000 0.000", "Al 1.324 1.324 2.307"]}}, "run_times": ["r²SCAN relaxation of the crystal, in VASP (2 atoms): 193 s on 16 vCPUs (AMD EPYC).", "r²SCAN relaxations along the path, in VASP (2 atoms): 1,004 s on 16 vCPUs (Intel Xeon).", "r²SCAN single point at the peak, and a trial of moments, in VASP (2 atoms): 186 s on 16 vCPUs (AMD EPYC).", "r²SCAN phonons and stiffness of the unstrained crystal, in VASP (32 atoms): 1,922 s on 32 vCPUs (AMD EPYC).", "r²SCAN phonons and stiffness of the strained crystal, in VASP, 5 runs (32 atoms): 1,960 to 3,116 s each on 32 vCPUs (AMD EPYC, Intel Xeon).", "PBEsol relaxation of the crystal, in VASP (2 atoms): 26 s on 16 vCPUs (Intel Xeon).", "PBEsol relaxations along the path, in VASP (2 atoms): 406 s on 16 vCPUs (Intel Xeon).", "RPBE relaxation of the crystal, in VASP (2 atoms): 26 s on 16 vCPUs (AMD EPYC).", "RPBE relaxations along the path, in VASP (2 atoms): 496 s on 16 vCPUs (AMD EPYC)."]}